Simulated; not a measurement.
{"material": "Im-3m Ta(100) on Pnnm RuSb₂(101)", "family": "metals on semiconductors and insulators", "design": {"substrate": "RuSb2", "film": "Ta", "fit": 1}, "method": "One abrupt interface between two stoichiometric slabs in vacuum, at 0 K, with the film strained to the substrate. Indices are on the axes of each space group's standard setting. Each crystal was relaxed beforehand in r²SCAN+rVV10 in VASP. The learned potential PET-MAD ranked its faces and endings, and with D3 chose the arrangement, and but for magnetic metals and some other magnets set the film's thinning and inner displacements and each slab's far face, which DFT holds as they are. r²SCAN+rVV10 in our DFT code (PAW, 480 eV, dipole correction) relaxed up to 6 Å on each side of the interface, and the same atoms of each slab alone, for up to three pairs of endings. The values are those of the pair with the highest work of separation less the cost of its two cuts, which is the potential's less what the bare slabs gain in DFT. Band edges are those of the unstrained bulk crystals in HSE06, plus any spin–orbit shift from r²SCAN in VASP, lined up by the atoms' potentials in each slab's middle, and followed to the interface along any field there.", "check_against_measurements": {"summary": "The barriers were compared with published measurements on 249 pairs, whatever face was measured and with a pair's two barriers related by its measured gap, and were 0.45 eV off for electrons and 0.53 for holes (root mean square), with the largest misses on wide gaps. Their differences between two substrates under one metal beat predicting none, though for electrons only narrowly without the gaps of over 5 eV, but those between two metals on one substrate didn't: they were 0.44 eV off against 0.38, though 70% of those measured at 0.2 eV or more had the right sign. The works were compared with those of 62 pairs, mostly from liquid drops on ceramics or glass and then raised by 28% (the median by which the solid metals' calculated surface energies exceed their liquids' measured surface tensions), and were 0.76 J/m² too high on average, most of all on nitrides, SiC and diamond, and their differences were worse than predicting none (1.04 against 0.54 J/m²). The dipole is unchecked. Where two metals' barriers were calculated to differ by 0.65 eV or more, the measured difference was typically a third of that, so a ranking of metals is the calculation's, and may not hold in real contacts. The 25 electron barriers that were calculated at 0.6 eV or less, with 1.5 eV or more for holes, were 0.5 eV too low on average. About a fifth of the library was added after this comparison: most of its magnets, ordered alloys and semimetals, every crystal of over 24 atoms, and those with Pr, Nd or a noble gas. Eleven electron barriers with those metals, seven of them Cr's, were then 0.77 eV off, or 0.43 without Cr on BN, which was 2.2 eV too low. Three more were stopped unfinished.", "properties": {"electron barrier": {"bar": "missed, with an error in a change of substrate of 0.63 eV, against a bar of 0.40 and 1.31 for predicting no change", "least_change_taken_as_resolved": "0.65 eV"}, "hole barrier": {"bar": "missed, with an error in a change of substrate of 0.80 eV, against a bar of 0.40 and 1.71 for predicting no change", "least_change_taken_as_resolved": "0.8 eV"}}, "failed": {"a barrier's change between two metals on one substrate": "an error of 0.44 eV, against a bar of 0.40 and 0.38 for predicting no change", "work of separation": "an error in a change of 1.04 J/m², against a bar of 0.45 and 0.54 for predicting no change"}}, "known_limit": "Against measurements of liquid metals on crystals with a gap, this method's works of separation did worse than predicting no change. They are those of ideal, clean faces, and can be many times the measured ones, above all on diamond, SiC and nitrides.", "warnings": ["Nothing tests how far the two crystals would react in time, or whether this interface could be grown. Other faces, endings or oxygen contents can give very different values."], "caution": "Some of these results are doubtful; see the notes after them.", "substrate": {"formula": "RuSb2", "space_group": "Pnnm", "lattice_lengths_A": [5.96, 6.696, 3.201], "face": "(101)", "cells_in_the_ending": 1, "outer_planes_before_relaxing": "Sb₂, Ru₂ at 0.5 Å, Sb₂ at 1.0 Å, Sb₂ at 2.8 Å", "on_the_relaxed_bare_face": "each element's outermost atom lies at a depth of 0.0 Å for Sb and 0.6 Å for Ru", "hse06_gap_eV": 0.52, "r2scan_rvv10_gap_without_spin_orbit_coupling_eV": 0.17, "spin_orbit_coupling_included": true, "bare_ionisation_energy_eV": 4.88, "bare_electron_affinity_eV": 4.36}, "film": {"formula": "Ta", "space_group": "Im-3m", "lattice_lengths_A": [3.294, 3.294, 3.294], "face": "(100)", "cells_in_the_ending": 1, "outer_planes_before_relaxing": "Ta, Ta at 1.6 Å", "note": "The lattice lengths are the unstrained crystal's, and the bare levels the strained film's.", "bare_work_function_eV": 3.83}, "fit": "4 cells of Ta(100) on 1 of RuSb₂(101), with [010] along [010], in 45.3 Å² and 76 atoms; the film is strained by +2.7% and +1.6% in the plane and −2.9% along its normal", "values": {"electron_barrier_eV": 0.45, "hole_barrier_eV": 0.07, "work_of_separation_J_per_m2": 3.6, "shortest_distance_across_A": 2.63, "interface_dipole_eV": -0.98}, "standard_errors": {"electron_barrier_eV": 0.2, "hole_barrier_eV": 0.2, "interface_dipole_eV": 0.2}, "definitions": {"electron_barrier_eV": "The substrate's conduction edge less the Fermi level.", "hole_barrier_eV": "The Fermi level less the substrate's valence edge.", "work_of_separation_J_per_m2": "The energy to part the interface into two relaxed slabs, with the film still strained.", "shortest_distance_across_A": "The shortest distance between an atom of the substrate and one of the film.", "interface_dipole_eV": "How far joining raises the film's levels against the substrate's, from where a common vacuum level puts them.", "standard_errors": "Rough allowances for tied endings, a field in a slab, charge in r²SCAN's bands or a semimetal's gap on the k-mesh. They aren't statistical, and leave out the method's own error."}, "search": ["the learned potential PET-MAD, with D3's dispersion, relaxed 32 placings, and has a work of separation of 3.71 J/m² for this one", "RuSb₂ ends, before relaxing and in one cell of its face, in Sb₂, Ru₂ at 0.5 Å, Sb₂ at 1.0 Å, Sb₂ at 2.8 Å"], "other_endings": [], "bonding": "shortest distance across 2.63 Å (Ta–Ru, the film's atom first); contacts within 1.17 times their covalent radii and 0.7 Å of both atoms' shortest: Ta–Ru 19.9 per nm² at 2.63–3.37 Å, Ta–Sb 17.7 per nm² at 2.67–3.22 Å", "structure": {"cell_A": [[6.696, 0.0, 0.0], [0.0, 6.765, 0.0], [0.0, 0.0, 46.08]], "symbols": "Sb Sb Ru Ru Sb Sb Sb Sb Ru Ru Sb Sb Sb Sb Ru Ru Sb Sb Sb Sb Ru Ru Sb Sb Sb Sb Ru Ru Sb Sb Sb Sb Ru Ru Sb Sb Sb Sb Ru Ru Sb Sb Sb Sb Ru Ru Sb Sb Ta Ta Ta Ta Ta Ta Ta Ta Ta Ta Ta Ta Ta Ta Ta Ta Ta Ta Ta Ta Ta Ta Ta Ta Ta Ta Ta Ta", "substrate_atoms": 48, "positions_from_the_learned_potential_A": [[2.38, 2.92, 7.05], [0.98, 6.3, 7.06], [0.08, 3.94, 7.61], [3.27, 0.56, 7.61], [4.32, 4.94, 7.82], [5.73, 1.55, 7.83], [2.39, 1.38, 9.85], [0.96, 4.75, 9.85], [6.68, 2.31, 10.34], [3.36, 5.7, 10.34], [4.3, 3.31, 10.8], [5.75, 6.68, 10.8], [2.4, 6.62, 12.62], [0.95, 3.24, 12.62], [0.0, 0.81, 13.13], [3.35, 4.19, 13.13], [4.3, 1.76, 13.65], [5.75, 5.15, 13.65], [2.4, 5.1, 15.44], [0.95, 1.72, 15.44], [0.0, 6.06, 15.95], [3.35, 2.68, 15.95], [4.3, 0.25, 16.47], [5.75, 3.63, 16.47], [2.4, 3.59, 18.26], [0.95, 0.21, 18.26], [0.0, 4.54, 18.77], [3.35, 1.16, 18.77], [4.3, 5.5, 19.29], [5.75, 2.12, 19.29], [2.4, 2.07, 21.08], [0.95, 5.46, 21.08], [0.0, 3.03, 21.59], [3.35, 6.41, 21.59], [4.3, 3.99, 22.11], [5.75, 0.6, 22.11], [2.44, 0.56, 23.91], [0.95, 3.92, 23.91], [0.02, 1.54, 24.31], [3.33, 4.91, 24.33], [4.28, 2.5, 25.09], [5.8, 5.87, 25.07], [2.36, 4.96, 26.82], [1.01, 1.57, 26.69], [0.05, 6.09, 27.84], [3.29, 2.61, 27.81], [4.22, 0.15, 27.42], [5.99, 3.37, 28.05], [4.73, 1.36, 39.03], [6.4, 6.43, 37.65], [4.73, 1.36, 36.0], [6.41, 6.44, 34.38], [4.76, 1.39, 32.8], [6.44, 6.39, 31.16], [4.78, 1.31, 29.79], [1.38, 1.36, 39.03], [3.06, 6.43, 37.65], [1.39, 1.36, 36.0], [3.06, 6.44, 34.38], [1.37, 1.37, 32.79], [3.01, 6.46, 31.25], [1.43, 1.27, 29.5], [4.73, 4.74, 39.03], [6.4, 3.05, 37.65], [4.73, 4.74, 36.0], [6.41, 3.05, 34.38], [4.74, 4.73, 32.79], [6.44, 3.08, 31.12], [4.51, 4.93, 29.65], [1.38, 4.74, 39.03], [3.06, 3.05, 37.65], [1.39, 4.74, 36.0], [3.06, 3.05, 34.38], [1.36, 4.71, 32.78], [3.03, 3.03, 31.17], [1.49, 4.71, 29.58]], "relaxed_positions_A": [[2.38, 2.92, 7.05], [0.98, 6.3, 7.06], [0.08, 3.94, 7.61], [3.27, 0.56, 7.61], [4.32, 4.94, 7.82], [5.73, 1.55, 7.83], [2.39, 1.38, 9.85], [0.96, 4.75, 9.85], [6.68, 2.31, 10.34], [3.36, 5.7, 10.34], [4.3, 3.31, 10.8], [5.75, 6.68, 10.8], [2.4, 6.62, 12.62], [0.95, 3.24, 12.62], [0.0, 0.81, 13.13], [3.35, 4.19, 13.13], [4.3, 1.76, 13.65], [5.75, 5.15, 13.65], [2.4, 5.1, 15.44], [0.95, 1.72, 15.44], [0.0, 6.06, 15.95], [3.35, 2.68, 15.95], [4.3, 0.25, 16.47], [5.75, 3.63, 16.47], [2.4, 3.59, 18.26], [0.95, 0.21, 18.26], [0.0, 4.54, 18.77], [3.35, 1.16, 18.77], [4.3, 5.5, 19.29], [5.75, 2.12, 19.29], [2.4, 2.07, 21.08], [0.95, 5.46, 21.08], [0.0, 3.03, 21.59], [3.35, 6.41, 21.59], [4.3, 3.99, 22.11], [5.75, 0.6, 22.11], [2.42, 0.53, 23.9], [0.96, 3.89, 23.9], [0.02, 1.53, 24.34], [3.32, 4.9, 24.34], [4.27, 2.48, 25.08], [5.78, 5.86, 25.07], [2.32, 4.88, 26.8], [1.01, 1.51, 26.71], [0.03, 6.05, 27.93], [3.27, 2.57, 27.89], [4.17, 0.07, 27.51], [5.98, 3.34, 28.02], [4.78, 1.34, 39.11], [6.46, 6.41, 37.73], [4.78, 1.34, 36.08], [6.46, 6.41, 34.46], [4.81, 1.36, 32.84], [6.5, 6.37, 31.22], [4.86, 1.3, 29.82], [1.43, 1.34, 39.11], [3.11, 6.41, 37.73], [1.44, 1.34, 36.08], [3.11, 6.41, 34.46], [1.43, 1.34, 32.83], [3.08, 6.44, 31.25], [1.45, 1.25, 29.54], [4.78, 4.72, 39.11], [6.46, 3.03, 37.73], [4.78, 4.72, 36.08], [6.46, 3.03, 34.46], [4.78, 4.71, 32.84], [6.48, 3.05, 31.18], [4.61, 4.85, 29.74], [1.43, 4.72, 39.11], [3.11, 3.03, 37.73], [1.44, 4.72, 36.08], [3.11, 3.03, 34.46], [1.42, 4.7, 32.81], [3.08, 3.0, 31.22], [1.53, 4.67, 29.59]], "largest_force_eV_per_A": 0.059}, "notes_on_the_results": {"warnings": ["Alone, the slab of RuSb₂ has states deep in its gap, as a face that isn't fully reconstructed does. Its bare levels, the dipole and the work may therefore be far from a real surface's, and so may the line-up where the crystals hardly bond.", "The Fermi level has reached r²SCAN's own valence band, whose carriers hold it back, so the barriers are less sure. The edges are read just behind the relaxed atoms."]}, "run_times": ["structure search with the learned potential PET-MAD and D3 (76 atoms): 201 s on 16 vCPUs (AMD EPYC).", "r²SCAN+rVV10 potentials and edges of a bulk crystal in our DFT code (6 atoms): 5 s on 16 vCPUs (AMD EPYC).", "HSE06 band edges of a bulk crystal in our DFT code (6 atoms): 38 s on 16 vCPUs (Intel Xeon).", "r²SCAN+rVV10 relaxation of a slab in our DFT code, 3 runs (28 to 76 atoms): 45 to 533 s each on 16 vCPUs (AMD EPYC, Intel Xeon).", "r²SCAN+rVV10 single point of a slab in our DFT code, 3 runs (28 to 76 atoms): 24 to 246 s each on 16 vCPUs (AMD EPYC, Intel Xeon)."]}